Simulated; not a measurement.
{"formula": "SrBiF7", "space_group": "P2_1/m", "property": "elastic stiffness", "method": {"name": "r²SCAN, from the stresses under strains of about 1% with the atoms relaxed, at 0 K", "program": "dft", "known_error": "In our tests of r²SCAN on semiconductors and insulators without moments, the bulk modulus was typically 6% from the measured one (167 crystals), and the shear modulus 4%, mostly too high (57)."}, "notes": ["The constants are the independent ones, in Voigt's notation, with x along a and y in the plane of a and b.", "The first three moduli are a polycrystal's, as Hill's means of Reuss's and Voigt's bounds, and they give the sound speeds and the Debye temperature. The hydrostatic bulk modulus is a single crystal's, in the limit of zero pressure. The minimum conductivity is Cahill's estimate of what vibrations alone would carry in the same solid fully disordered, at high temperature, and isn't the crystal's.", "An elastically stable crystal can still have unstable vibrations.", "The values leave out spin–orbit coupling.", "The remaining notes are on the crystal's structure and ground state.", "The gap of a halide in r²SCAN is typically 25 to 35% too narrow, by our tests."], "values": {"bulk_modulus_GPa": 52.0, "shear_modulus_GPa": 26.7, "young_modulus_GPa": 68.4, "poisson_ratio": 0.28, "elastically_stable": true, "elastic_constants_GPa": {"C11": 72.7, "C12": 40.7, "C13": 27.5, "C22": 90.2, "C23": 39.4, "C33": 95.9, "C44": 24.7, "C55": 37.4, "C66": 25.5, "C15": -5.5, "C25": -1.0, "C35": 9.0, "C46": -2.6}, "density_g_per_cm3": 5.77, "hydrostatic_bulk_modulus_GPa": 51.4, "bulk_modulus_bounds_GPa": [51.4, 52.7], "shear_modulus_bounds_GPa": [25.8, 27.6], "universal_anisotropy_index": 0.38, "bulk_over_shear_modulus": 1.95, "young_moduli_along_x_y_z_GPa": [52.1, 60.6, 74.1], "linear_compressibilities_along_x_y_z_per_TPa": [9.02, 4.38, 6.04], "longitudinal_sound_speed_km_per_s": 3.9, "transverse_sound_speed_km_per_s": 2.15, "mean_sound_speed_km_per_s": 2.4, "debye_temperature_K": 298, "minimum_lattice_thermal_conductivity_W_per_m_K": 0.8}, "structure": {"cell": {"a": 4.922, "b": 7.392, "c": 6.813, "beta": 94.42}, "sites": [["Sr", "2e", 0.0373, 0.25, 0.3135], ["Bi", "2e", 0.4637, 0.25, 0.7824], ["F", "2e", 0.1445, 0.25, 0.9541], ["F", "2e", 0.5956, 0.25, 0.5014], ["F", "2e", 0.6415, 0.25, 0.068], ["F", "4f", 0.1884, 0.0728, 0.6334], ["F", "4f", 0.3121, 0.5202, 0.2051]], "relaxed_in": "r²SCAN", "starting_structure": "a guess, made by putting other elements into another crystal's structure, and relaxing or resizing it with learned potentials"}, "ground_state": {"method": "r²SCAN", "program": "dft", "energy_above_hull_meV_per_atom": 0, "magnetic_order": "none"}, "run_times": {"this_property": ["r²SCAN relaxation in a fixed cell for the elastic constants, 9 runs (18 atoms, 72 k-points): from 13 s to 25 s (both of those: 5 steps) on 16 vCPUs (AMD EPYC), summing to 2.5 min."]}}